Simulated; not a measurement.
{"formula": "Sr6TiO8", "space_group": "Fm-3m", "property": "lattice thermal conductivity", "of": {"temperature_K": 300}, "method": {"name": "the phonons' Boltzmann equation with three-phonon, four-phonon and isotope scattering, and wave-like tunnelling between branches, on forces from r²SCAN", "program": "The DFT code, phono3py 4.13 and FourPhonon 1.3, with our own scripts for the force constants", "known_error": "In our test of r²SCAN near 300 K on 44 crystals that are bonded in three dimensions, it lay typically 13% above single crystals' measured values and 50% above polycrystals', and one in ten was off by a factor of 2."}, "notes": ["The crystal is taken as perfectly ordered, and any mixing of its elements on one kind of site, as in a solid solution, would usually lower the conductivity, and greatly if their masses differ widely.", "The conductivity is a mean over directions, for the perfect lattice as it is at 0 K, whether or not that survives to this temperature.", "The force constants were fitted to the forces in 42 randomly displaced supercells, with Born charges found by perturbation theory with r²SCAN.", "The strongest bonds set the cubic forces' share, which says little of a loosely held atom.", "The carriers' medians are weighted by the heat that each mode carries, and that of the free path needn't be the product of the other two. These medians follow whichever modes still carry the heat, so more scattering can raise them.", "Branches are counted from the lowest at each wavevector.", "The phonons' mesh has 729 wavevectors, and a listed mode's share of the heat is that of all its equivalent wavevectors together. The modes nearest Γ also stand for the longer waves that the mesh misses, so their shares, and those of the lowest frequencies, depend on the mesh.", "Tunnelling between branches is in the conductivity, and is left out of the shares of the heat and of the medians.", "The grains' walls are taken to scatter every phonon.", "Wavevectors q are in the reciprocal axes of the conventional cell.", "The remaining notes are on the crystal's structure and ground state.", "In a wide-gap oxide of Ti, V, Nb, Ta, Mo or W, the gap in r²SCAN is typically 0 to 15% below the measured edge of absorption, by our tests."], "values": {"conductivity_W_per_m_K": 3.9, "isotopically_pure_conductivity_W_per_m_K": 3.9, "conductivity_in_100_nm_grains_W_per_m_K": 2.7, "frequency_below_which_heat_is_carried_in_100_nm_grains_cm-1": {"50%": 75, "90%": 221}, "percent_of_heat_by_the_lowest_three_branches_in_100_nm_grains": 58, "lattice_thermal_diffusivity_mm2_per_s": 1.8, "isochoric_heat_capacity_MJ_per_m3_K": 2.12, "heat_carriers": {"median_free_path_nm": 38, "median_speed_km_per_s": 3.2, "median_lifetime_ps": 10, "percent_of_heat_capacity_that_carries_half_the_heat": 0.6}, "frequency_below_which_heat_is_carried_cm-1": {"50%": 55, "90%": 166}, "percent_of_heat_by_frequency_cm-1": {"0 to 25": 8, "25 to 50": 37, "50 to 75": 21, "75 to 100": 14, "100 to 125": 5, "125 to 150": 4, "150 to 175": 3, "175 to 200": 2, "200 to 225": 1, "225 to 250": 1, "over 250": 5}, "percent_of_heat_by_branch": {"1": 28, "2": 22, "3": 21, "4": 4, "5": 2, "6": 6, "7 to 45": 17}, "modes_that_carry_the_most_heat": [{"branch": 3, "at": "q = (1/9, 1/9, 1/9)", "equivalent_wavevectors": 8, "frequency_cm-1": 39, "speed_km_per_s": 6.0, "lifetime_ps": 26, "percent_of_heat": 8.6}, {"branch": 2, "at": "q = (2/9, 0, 0)", "equivalent_wavevectors": 6, "frequency_cm-1": 25, "speed_km_per_s": 3.3, "lifetime_ps": 82, "percent_of_heat": 6.0}, {"branch": 1, "at": "q = (2/9, 0, 0)", "equivalent_wavevectors": 6, "frequency_cm-1": 25, "speed_km_per_s": 3.3, "lifetime_ps": 82, "percent_of_heat": 6.0}, {"branch": 1, "at": "q = (2/9, 2/9, 0)", "equivalent_wavevectors": 12, "frequency_cm-1": 36, "speed_km_per_s": 3.4, "lifetime_ps": 38, "percent_of_heat": 4.7}, {"branch": 1, "at": "q = (1/9, 1/9, 1/9)", "equivalent_wavevectors": 8, "frequency_cm-1": 23, "speed_km_per_s": 3.5, "lifetime_ps": 34, "percent_of_heat": 4.0}, {"branch": 2, "at": "q = (1/9, 1/9, 1/9)", "equivalent_wavevectors": 8, "frequency_cm-1": 23, "speed_km_per_s": 3.5, "lifetime_ps": 34, "percent_of_heat": 4.0}, {"branch": 1, "at": "q = (4/9, 2/9, 0)", "equivalent_wavevectors": 24, "frequency_cm-1": 55, "speed_km_per_s": 2.9, "lifetime_ps": 21, "percent_of_heat": 3.2}, {"branch": 3, "at": "q = (2/9, 0, 0)", "equivalent_wavevectors": 6, "frequency_cm-1": 46, "speed_km_per_s": 6.1, "lifetime_ps": 12, "percent_of_heat": 2.8}], "heat_capacity_weighted_anharmonic_linewidth_percent_of_frequency": 3.5, "cubic_forces_at_classical_thermal_displacements_percent_of_harmonic": 15, "four_phonon_percent_of_heat_carrying_phonons_scattering": 7, "tunnelling_percent_of_conductivity": 10}, "structure": {"cell": {"a": 10.024}, "sites": [["Sr", "24d", 0, 0.25, 0.25], ["Ti", "4a", 0, 0, 0], ["O", "8c", 0.25, 0.25, 0.25], ["O", "24e", 0.203, 0, 0]], "relaxed_in": "r²SCAN", "starting_structure": "a guess, made by putting other elements into a structure that a learned potential had relaxed, and scaling its cell"}, "ground_state": {"method": "r²SCAN", "program": "dft", "energy_above_hull_meV_per_atom": 74, "magnetic_order": "none"}, "notes_on_the_results": {"notes": ["The conductivity would be 8% higher without four-phonon scattering, and unchanged in the relaxation-time approximation.", "Our own correction for the longest sound waves, which phono3py's mesh samples poorly, gives 14% of the conductivity.", "Tunnelling isn't calculated again for the mean values without four-phonon scattering, with one isotope of each element and in grains, but is held at 0.39 W/(m K).", "By the fitted force constants, the lowest optical mode at Γ is 73 cm⁻¹, with 99% of its kinetic energy on Sr; and the lowest mode of the waves that double the cell, at L, is 73 cm⁻¹, moving the atoms mostly across the wavevector, with 88% of its kinetic energy on Sr.", "A separate calculation of its harmonic spectrum, by frozen waves, found no imaginary mode at its own wavevectors."]}, "run_times": {"this_property": ["Drawing of randomly displaced supercells: 1 s on 4 vCPUs (Intel Xeon).", "r²SCAN single point, 34 runs: from 18 s (45 atoms, 4 k-points) to 33 s (60 atoms, 4 k-points) on 4 vCPUs (AMD EPYC), summing to 13 min.", "r²SCAN single point, 12 runs: from 8 s (45 atoms, 9 k-points) to 22 s (75 atoms, 4 k-points) on 16 vCPUs, summing to 3.0 min.", "r²SCAN DFPT permittivity and Born charges with their ground state (15 atoms, 4×4×4 k-mesh, further k-points of its own for the field's response): 9 s on 16 vCPUs (AMD EPYC).", "phono3py and FourPhonon, phonon Boltzmann transport with three-phonon scattering and randomly sampled four-phonon processes, after a fit of force constants to given forces (15 atoms, 729 three-phonon q-points): 1.8 min on 16 vCPUs (Intel Xeon).", "Together these used 2.2 vCPU-hours."]}}